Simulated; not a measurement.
{"property": "segregation of a dopant, solute or vacancy to a planar fault", "host": "SiC", "host_structure": "4H", "fault": "single Shockley stacking fault (3,1) on (0 0 0 1)", "guest": "Tl on a site of Si, at a charge of −1", "series": ["Guests on sites of Si at the single Shockley stacking fault (3,1) on (0 0 0 1) in 4H-SiC"], "definition": "A segregation energy is that of the cell with the guest at a site, less that with it at the reference, 14.2 Å from the fault's middle. A negative one means that the fault binds the guest. The fault's numbers are Zhdanov's, counted towards the Si face. The cell has a uniform background of opposite charge, and no free carriers. The record is for this charge alone, which needn't be the stable one. The fault is polar: in r²SCAN an electron's potential energy steps by −0.009 eV across it, as the height rises towards the cation face. So a negative guest lies 0.009 eV higher anywhere below the fault, until free carriers screen the step. Its energies are shifted to count from the crystal on the other side, with the repeated cell's own field taken out. Every method takes r²SCAN's step, so they agree more than they otherwise would. The perfect crystal has two unlike sites, and the reference is the lower, which is hexagonal. Far from the fault the cubic one lies 0.087 eV higher in r²SCAN, and that much of such a site's energy isn't the fault's doing.", "method": "r²SCAN in VASP 6.6.1, with plane waves and PAW, in a fixed periodic cell of 288 sites, in which the faults lie 30 Å apart and the guest 10.7 Å from its images. The learned potential PET-MAD, which knows no charge, relaxed 24 starts, with the guest or its neighbours pushed off each site. r²SCAN relaxed every atom, from each ideal site, shaken and without symmetry. It took the PAW files C, Si and Tl_d, and our own optimiser moved the atoms. Any Bader charges are critic2's, on VASP's grid, and any moments are within the PAW spheres. The plane waves had a cutoff of 500 eV, with Gaussian smearing of 0.01 eV, and energies are taken to zero width. The k-mesh was 2×2×1, shifted off Γ. Each final structure was run with and without spin, unless it had closed shells and a gap of over 0.4 eV, and the lower state kept. HSE06 and PBEsol repeated the main sites as single points on r²SCAN's structures, at 500 and 500 eV. The structures were scaled by 1.001 for PBEsol, which brings the pure host to that functional's own volume. HSE06 began from r²SCAN's spin, at the one k-point (¼, ¼, ¼) and with a coarser grid for the orbitals, and its energies add r²SCAN's change from those to its own mesh and grid. There is no spin–orbit coupling, and no vibration or temperature. Neighbours are listed out to 2.30 Å, or to 1.22 times the nearest one's distance if that is more. The clean fault's and the perfect crystal's values are from smaller cells, with their own meshes and cutoffs. VASP's warning BRMIX is harmless where it comes from starting a charged cell with neutral atoms' densities.", "known_errors": "No segregation energy has been checked against a measurement. Wider or longer cells moved ten guests' energies by 0.003 eV (3%) on average, and at most by 0.019. A search with about three times the starts, and harder shakes, changed one of 32 cases drawn at random by over 0.01 eV: an interstitial H, by 0.08. None of those guests had a lone pair. Any checks and tests that are quoted were made in another program, our DFT code, on like cells. On 33 cases in semiconductors, the two programs' segregation energies differed on average by 0.005 eV (2%) in r²SCAN and 0.004 (2%) in HSE06, and at most by 0.04 of 1.5 eV.", "segregation_energy_on_the_site_nearest_the_fault's_middle_eV": {"r2SCAN": 0.021, "HSE06": 0.016, "PBEsol": 0.014}, "agreement": "The methods agree on the sign. They span 0.007, or 41% of their mean size.", "lowest_site_near_the_fault": {"height_ang": 1.57, "segregation_energy_eV": {"r2SCAN": -0.07, "HSE06": -0.073, "PBEsol": -0.069}}, "sites": [{"height_ang": -0.95, "segregation_energy_eV": {"r2SCAN": 0.021, "HSE06": 0.016, "PBEsol": 0.014}, "r2SCAN": {"without_the_guest": {"stacking": "cubic", "neighbours_ang": "3 C at 1.883, 1 C at 1.888"}, "neighbours_ang": "3 C at 2.160, 1 C at 2.174", "move_off_the_site_ang": 0.01, "bader_charge_e": 0.8, "gap_on_a_mesh_that_misses_the_band_edges_eV": 2.4}}, {"height_ang": 1.57, "segregation_energy_eV": {"r2SCAN": -0.07, "HSE06": -0.073, "PBEsol": -0.069}, "r2SCAN": {"without_the_guest": {"stacking": "hexagonal", "neighbours_ang": "3 C at 1.884, 1 C at 1.893"}, "neighbours_ang": "3 C at 2.162, 1 C at 2.175", "move_off_the_site_ang": 0.0, "bader_charge_e": 0.8, "gap_on_a_mesh_that_misses_the_band_edges_eV": 2.41}}, {"height_ang": -3.47, "segregation_energy_eV": {"r2SCAN": 0.095}, "r2SCAN": {"without_the_guest": {"stacking": "cubic", "neighbours_ang": "3 C at 1.882, 1 C at 1.888"}, "neighbours_ang": "1 C at 2.160, 3 C at 2.172", "move_off_the_site_ang": 0.04, "bader_charge_e": 0.8, "gap_on_a_mesh_that_misses_the_band_edges_eV": 2.35}}, {"height_ang": 4.09, "segregation_energy_eV": {"r2SCAN": 0.0}, "r2SCAN": {"without_the_guest": {"stacking": "hexagonal", "neighbours_ang": "3 C at 1.884, 1 C at 1.893"}, "neighbours_ang": "1 C at 2.160, 3 C at 2.175", "move_off_the_site_ang": 0.04, "bader_charge_e": 0.8, "gap_on_a_mesh_that_misses_the_band_edges_eV": 2.31}}, {"height_ang": -13.54, "segregation_energy_eV": {"r2SCAN": 0.096}, "r2SCAN": {"without_the_guest": {"stacking": "cubic", "neighbours_ang": "3 C at 1.882, 1 C at 1.888"}, "neighbours_ang": "1 C at 2.162, 3 C at 2.171", "move_off_the_site_ang": 0.04, "bader_charge_e": 0.8, "gap_on_a_mesh_that_misses_the_band_edges_eV": 2.04}}, {"height_ang": 14.16, "role": "the reference", "stands_at_eV": 0.0, "r2SCAN": {"without_the_guest": {"stacking": "hexagonal", "neighbours_ang": "3 C at 1.885, 1 C at 1.894"}, "neighbours_ang": "3 C at 2.163, 1 C at 2.173", "move_off_the_site_ang": 0.01, "bader_charge_e": 0.8, "gap_on_a_mesh_that_misses_the_band_edges_eV": 2.02}}], "clean_fault_r2SCAN": {"energy_mJ_per_m2": 15.1, "expansion_along_the_normal_ang": 0.001, "volume_for_each_site_ang3": 10.32}, "perfect_crystal_r2SCAN": {"space_group": "P6_3mc (186)", "unstrained_cell_to_which_the_indices_refer": {"a_ang": 3.076, "b_ang": 3.076, "c_ang": 10.071, "alpha": 90.0, "beta": 90.0, "gamma": 120.0}, "bulk_modulus_at_fixed_shape_and_sites_GPa": 228, "unstrained_gap_on_its_own_denser_mesh_eV": 2.61}, "structures_r2SCAN": {"about": "The atoms are those nearest the guest, in Å from it, with z along the fault's normal.", "cell_ang": [[9.228, -5.328, 0.0], [0.0, 10.655, 0.0], [-1.538, -0.888, 30.214]], "at_a_height_of_-0.95_ang": ["Tl 0.000 0.000 0.000", "C -1.762 -1.017 -0.727", "C 0.000 2.034 -0.727", "C 1.762 -1.017 -0.727", "C 0.001 0.001 2.174", "Si -1.575 -2.688 -0.019", "Si 1.575 -2.688 -0.019", "Si -3.115 -0.020 -0.019", "Si 1.541 2.709 -0.020", "Si 3.116 -0.020 -0.019", "Si -1.540 2.709 -0.019", "Si -1.546 0.894 2.562", "Si 0.001 -1.785 2.562", "Si 1.547 0.894 2.562", "Si -1.574 -0.909 -2.545", "Si 0.000 1.818 -2.544", "Si 1.574 -0.909 -2.545"], "at_the_reference": ["Tl 0.000 0.000 0.000", "C 1.762 1.017 -0.734", "C 0.001 -2.034 -0.734", "C -1.762 1.018 -0.734", "C 0.001 0.001 2.173", "Si -1.535 -2.710 -0.021", "Si -3.114 0.025 -0.021", "Si 1.580 2.685 -0.021", "Si 3.115 0.025 -0.021", "Si 1.537 -2.710 -0.021", "Si -1.578 2.686 -0.021", "Si 0.001 -1.785 2.564", "Si -1.545 0.893 2.564", "Si 1.547 0.893 2.564", "Si 1.573 0.909 -2.550", "Si 0.000 -1.817 -2.550", "Si -1.573 0.909 -2.550"]}, "run_times": ["r²SCAN relaxation of the perfect crystal, in VASP (8 atoms): 614 s on 16 vCPUs (AMD EPYC).", "r²SCAN relaxation of a fault, with single points of it and of the perfect crystal, in VASP, 2 runs (24 to 40 atoms): 473 to 1,213 s each on 32 vCPUs (AMD EPYC).", "a search of a guest's sites and forms on the learned potential PET-MAD (288 atoms): 200 s on 16 vCPUs (AMD EPYC).", "r²SCAN runs of the wide cell without a guest, in VASP, 2 runs (288 atoms): 973 to 6,084 s each on 32 vCPUs (AMD EPYC).", "r²SCAN relaxation and single point of a guest at one site, in VASP, 6 runs (288 atoms): 3,885 to 6,302 s each on 32 vCPUs (AMD EPYC).", "HSE06 single points on r²SCAN's structures, in VASP, 3 runs (288 atoms): 2,779 to 5,259 s each on 32 vCPUs (AMD EPYC, Intel Xeon).", "PBEsol search for the perfect crystal's volume, in VASP (8 atoms): 41 s on 16 vCPUs (AMD EPYC).", "PBEsol single points on r²SCAN's structures, in VASP, 3 runs (288 atoms): 386 to 558 s each on 32 vCPUs (AMD EPYC, Intel Xeon)."]}